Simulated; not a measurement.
{"formula": "Ta2O3(SO3)2", "space_group": "P2_1/c", "property": "band gap", "method": {"name": "HSE06, without phonons or spin–orbit coupling, but for the values that name the coupling", "program": "dft", "known_error": "In our tests on 25 oxides of early transition metals to which it gave 2 to 4 eV, HSE06 missed the measured gap, mostly an edge of absorption, by 0.4 eV on average, and was usually too wide."}, "notes": ["HSE06's band edges were sought on its k-mesh, at points where the ground state's bands lie at or near their edges, and where its own levels pointed to a narrower gap. So a place that symmetry doesn't fix is usually taken from those bands, and is only rough.", "The change that spin–orbit coupling makes to the gap is from HSE06 made self-consistent with it.", "Coordinates of k are in the reciprocal axes of the conventional cell."], "values": {"band_gap_eV": 3.97, "gap_type": "indirect", "valence_top_at": "near k = (0.08, 0.42, −0.36)", "conduction_bottom_at": "Γ", "least_direct_gap_eV": 4.01, "least_direct_gap_at": "Γ", "band_gap_with_spin_orbit_eV": 3.88, "least_direct_gap_with_spin_orbit_eV": 3.93}, "structure": {"cell": {"a": 7.218, "b": 7.39, "c": 14.059, "beta": 103.8}, "sites": [["Ta", "4e", 0.0543, 0.2046, 0.9309], ["Ta", "4e", 0.3756, 0.0014, 0.6045], ["S", "4e", 0.1539, 0.6027, 0.81], ["S", "4e", 0.4351, 0.0714, 0.8416], ["O", "2a", 0, 0, 0], ["O", "2d", 0.5, 0, 0.5], ["O", "4e", 0.0862, 0.5875, 0.6979], ["O", "4e", 0.1258, 0.0901, 0.3449], ["O", "4e", 0.1626, 0.6594, 0.06], ["O", "4e", 0.2235, 0.1988, 0.5451], ["O", "4e", 0.2887, 0.065, 0.9035], ["O", "4e", 0.3106, 0.0436, 0.7352], ["O", "4e", 0.3711, 0.6242, 0.8225], ["O", "4e", 0.4862, 0.2288, 0.3389]], "relaxed_in": "r²SCAN", "starting_structure": "a guess, made by putting other elements into another crystal's structure, and relaxing or resizing it with learned potentials"}, "ground_state": {"method": "r²SCAN", "program": "dft", "energy_above_hull_meV_per_atom": 0, "band_gap_eV": 3.0, "band_gap_with_spin_orbit_eV": 2.9, "magnetic_order": "none"}, "run_times": {"this_property": ["HSE06 single point with band energies (52 atoms, 18 k-points, bands at 9 k-points): 53 s on 32 vCPUs (AMD EPYC).", "HSE06 single point with band energies (52 atoms, 9 k-points, bands at 1 k-point): 33 s on 16 vCPUs (AMD EPYC).", "HSE06+SOC single point with band energies (52 atoms, 9 k-points, bands at 1 k-point): 2.2 min on 32 vCPUs (AMD EPYC).", "Together these used 1.8 vCPU-hours."]}}